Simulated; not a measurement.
{"formula": "Ba2Sc2As2O", "space_group": "I4/mmm", "property": "orbital make-up of the electronic states", "method": {"name": "r²SCAN, with Löwdin's projections of the states", "program": "our DFT code", "known_error": "In our tests on 61 crystals, our DFT code and VASP agreed within 0.05 eV on a centre and 1 point on a share nine times in ten, but another choice of orbitals often changes a share by 10 to 60% of itself, and typically moves a centre by 0.1 eV, or by 0.3 for an early metal's d and 0.7 for a metal's p."}, "notes": ["Our DFT code projects the states on free atoms' orbitals, made orthogonal by Löwdin's method, and our own script averages over energy, so counts and shares are approximate."], "caution": "The crystal's structure or ground state is in some doubt; see the notes after the results.", "values": {"filled_shells": null, "shares_at_the_fermi_level_percent": null}, "structure": {"cell": {"a": 4.283, "c": 21.548}, "sites": [["Ba", "4e", 0, 0, 0.1535], ["Sc", "4c", 0, 0.5, 0], ["As", "4e", 0, 0, 0.4127], ["O", "2a", 0, 0, 0]], "relaxed_in": "r²SCAN", "starting_structure": "a guess, made by putting other elements into another crystal's structure, and relaxing or resizing it with learned potentials"}, "ground_state": {"method": "r²SCAN", "program": "our DFT code", "energy_above_hull_meV_per_atom": 0, "magnetic_order": "ferromagnetic", "kind_of_order_is_decided_in_this_method": false}, "notes_on_the_results": {"notes": ["A run for this analysis departs from the ground state's: a moment differs by 0.85 μB. So one of the two isn't converged, or they are in different states. For that reason its figures, which follow, don't count as the crystal's values. Filled states per atom, of the shells that this analysis covers, with their centre, and in brackets their mean energies around the 10% and the 90% mark: Ba 5p, 6.0 electrons at −14.61 eV (−14.85 to −14.28); Sc 3d, 1.7 electrons at −3.45 eV (−7.86 to −0.27); As 4s, 1.7 electrons at −10.98 eV (−11.72 to −9.44); As 4p, 4.4 electrons at −2.93 eV (−3.95 to −1.92); O 2p, 5.0 electrons at −5.99 eV (−6.87 to −5.01). Energies are from the Fermi level, and states are counted down to −12 eV, or −17 for Ba 5p and As 4s. A shell may have gaps between its marks, and a little weight in a distant band can pull either one far out. The d shell of Sc is wide enough to take in part of its neighbours' states, so its count can be too high.", "A run for this analysis departs from the ground state's: a moment differs by 0.85 μB. So one of the two isn't converged, or they are in different states. For that reason its figures, which follow, don't count as the crystal's values. States at the Fermi level, per eV and per atom of each element: Ba 5d 0.781, Sc 3d 0.940, As 4s 0.010, As 4p 0.091 and O 2p 0.043. So the states there are 37% Ba 5d, 45% Sc 3d, 4% As 4p, 1% O 2p and 13% in other orbitals. The d shells of Ba and Sc are wide enough to take in part of their neighbours' states, so their shares can be too high. All the states, of both spins, per eV and atom: 0.603 at the Fermi level. Below it they average 0.523 over 0.3 eV and 0.191 over 1.5 eV, and above it 0.641 and 0.808. Within 1.5 eV of the Fermi level, and averaged over about 0.1 eV, that density is highest (1.19) at +1.05 eV. Unaveraged, it is under 0.002, as in a gap or a very light band, from about −1.58 to −0.88 eV.", "The remaining notes are on the crystal's structure and ground state.", "The crystal's relaxation moved far from the starting structure.", "The magnetic order is undecided, since a rougher run with opposed spins, which are slight within the atomic spheres, ended near or below parallel spins and wasn't followed up. DFT often gives a metal weak moments that the real one lacks, so this one's may not be real."]}, "run_times": {"this_property": ["Our DFT code, r²SCAN single point with density of states, 8 runs (7 atoms, 16×16×16 k-mesh for the density of states, spin-polarised): from 70 s (9×9×9 k-mesh) to 2.2 min (13×13×13 k-mesh) on 16 vCPUs (AMD EPYC), summing to 14 min.", "Of these, the runs added for the analysis of the shells (methods run: r²SCAN) used 2.0 vCPU-hours.", "Of these, the runs added for the analysis of the Fermi level (methods run: r²SCAN) used 1.9 vCPU-hours.", "A calculation may also rest on runs that weren't added for it."]}}